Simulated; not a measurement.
{"material": "amorphous Si₈₆Ta₁₄ oxynitride with 7% N", "family": "silicate, aluminate and oxynitride glasses", "design": {"Al": 0, "Mg": 0, "Sr": 0, "La": 0, "Y": 0, "Sc": 0, "Ta": 14, "Ti": 0, "nitrogen": 7}, "nominal_atomic_percent": {"Si": 28.67, "Ta": 4.67, "O": 62.0, "N": 4.67}, "method": "One small cell of this glass, which a learned potential quenched from the melt. r²SCAN in the DFT code relaxed the atoms without spin, in a cell whose volume the potential had set, and HSE06 was run on the result. A gap lies between a cell's highest filled and lowest empty levels at Γ, so tail and defect states count. The formation energy is from the elements' crystals and O₂ and N₂ molecules, with no correction. The quench is many orders of magnitude faster than any real melt's, and the glass has no hydrogen or pores, so a deposited film may be denser or lighter. This composition may crystallise, unmix or lose nitrogen when it is really melted.", "check_against_measurements": "None of these values has been checked against measurements.", "atoms_in_the_cell": {"N": 4, "O": 50, "Si": 23, "Ta": 4}, "shows_crystalline_order": false, "formation_energy_ev_per_atom": -2.705, "r2scan_gap_ev": 2.192, "hse06_gap_ev": 3.188, "relaxation": {"converged": true, "steps": 13, "energy_change_ev": -0.266, "largest_force_left_ev_per_angstrom": 0.022}, "structure_from_the_learned_potential": {"cubic_cell_side_angstrom": 10.723, "positions_angstrom": {"N": [[3.687, 7.666, 5.76], [9.312, 5.742, 4.969], [7.827, 0.034, 0.675], [7.703, 7.751, 9.771]], "O": [[9.748, 1.577, 1.762], [4.037, 4.695, 1.945], [8.903, 0.355, 5.172], [7.247, 7.147, 2.073], [4.001, 8.421, 0.542], [3.308, 7.088, 9.231], [3.942, 0.151, 1.226], [1.038, 7.296, 3.173], [10.35, 10.102, 3.145], [9.971, 5.96, 1.455], [5.125, 5.724, 6.153], [3.139, 2.537, 0.904], [1.596, 6.764, 0.588], [9.762, 8.544, 5.199], [5.645, 9.195, 2.454], [7.933, 9.274, 3.519], [7.234, 2.507, 8.495], [3.636, 10.445, 6.602], [9.596, 8.403, 0.66], [5.245, 3.792, 10.475], [0.719, 3.863, 4.868], [4.379, 9.671, 8.972], [2.013, 1.646, 5.864], [3.103, 5.74, 4.241], [9.047, 3.0, 5.151], [8.826, 7.225, 7.261], [3.192, 8.988, 3.033], [0.794, 1.6, 3.663], [2.847, 4.714, 10.229], [2.491, 5.208, 6.823], [0.61, 6.944, 6.383], [1.189, 10.64, 7.637], [1.899, 9.14, 9.718], [1.621, 9.722, 5.195], [7.505, 2.638, 0.932], [10.538, 4.463, 7.051], [4.802, 1.675, 7.943], [6.186, 7.626, 4.53], [6.836, 1.982, 5.86], [6.309, 7.937, 7.216], [2.216, 0.93, 9.848], [8.316, 9.619, 8.286], [2.943, 3.158, 3.867], [6.282, 10.691, 7.383], [7.89, 5.107, 10.437], [7.619, 1.561, 3.267], [1.422, 0.459, 1.499], [10.419, 10.59, 9.8], [1.469, 4.852, 2.355], [0.976, 5.918, 8.866]], "Si": [[0.191, 0.738, 2.479], [4.689, 0.005, 7.782], [2.085, 0.098, 6.32], [5.46, 7.359, 5.953], [3.434, 8.615, 9.763], [2.17, 6.136, 9.932], [1.609, 2.569, 4.608], [0.771, 6.263, 1.907], [6.387, 1.626, 7.375], [3.535, 5.932, 5.833], [8.133, 1.32, 1.708], [4.209, 9.386, 1.8], [2.883, 4.58, 3.094], [6.748, 8.276, 3.158], [2.682, 1.026, 0.685], [9.969, 4.312, 5.457], [1.195, 10.522, 9.244], [9.247, 9.747, 4.289], [0.954, 5.603, 7.287], [7.725, 8.094, 8.081], [9.7, 7.062, 5.875], [8.097, 1.742, 4.828], [3.803, 3.933, 0.512]], "Ta": [[2.271, 8.157, 4.393], [8.756, 9.672, 10.209], [7.038, 3.517, 10.133], [8.438, 6.871, 0.634]]}}, "structure_relaxed_by_dft": {"cubic_cell_side_angstrom": 10.723, "positions_angstrom": {"N": [[3.659, 7.592, 5.608], [9.318, 5.767, 4.933], [7.766, 0.001, 0.699], [7.765, 7.673, 9.762]], "O": [[9.706, 1.598, 1.709], [4.096, 4.627, 1.895], [8.866, 0.324, 5.115], [7.197, 7.091, 2.04], [3.817, 8.492, 0.627], [3.402, 7.103, 9.289], [3.944, 0.196, 1.354], [1.156, 7.218, 3.219], [10.302, 10.096, 3.038], [10.011, 5.948, 1.496], [5.137, 5.724, 6.227], [3.3, 2.542, 0.728], [1.596, 6.769, 0.574], [9.845, 8.543, 5.083], [5.572, 9.115, 2.49], [7.907, 9.22, 3.48], [7.31, 2.459, 8.481], [3.517, 10.49, 6.826], [9.494, 8.368, 0.812], [5.317, 3.965, 10.354], [0.751, 3.926, 4.822], [4.466, 9.707, 9.101], [2.046, 1.726, 5.857], [3.303, 5.376, 4.26], [9.085, 2.995, 5.163], [8.849, 7.348, 7.187], [3.113, 9.093, 3.151], [0.507, 1.577, 3.837], [2.851, 4.735, 10.187], [2.512, 5.214, 6.81], [0.659, 6.976, 6.305], [1.037, 0.131, 7.697], [1.901, 9.093, 9.503], [1.577, 9.828, 5.312], [7.459, 2.612, 0.878], [10.553, 4.532, 7.019], [4.872, 1.701, 8.049], [6.21, 7.557, 4.537], [6.861, 1.983, 5.873], [6.294, 7.922, 7.212], [2.239, 0.831, 9.923], [8.207, 9.657, 8.378], [2.804, 2.915, 3.611], [6.208, 10.678, 7.293], [8.076, 5.022, 10.34], [7.612, 1.591, 3.261], [1.451, 0.678, 1.62], [10.429, 10.508, 9.941], [1.543, 4.825, 2.31], [1.019, 6.015, 8.819]], "Si": [[0.127, 0.799, 2.506], [4.687, 0.044, 7.888], [2.02, 0.223, 6.427], [5.468, 7.325, 5.948], [3.436, 8.644, 9.784], [2.194, 6.177, 9.911], [1.526, 2.555, 4.563], [0.821, 6.229, 1.918], [6.419, 1.597, 7.379], [3.572, 5.834, 5.778], [8.094, 1.313, 1.697], [4.131, 9.415, 1.898], [2.932, 4.421, 3.021], [6.729, 8.206, 3.142], [2.724, 1.065, 0.73], [9.978, 4.349, 5.425], [1.16, 10.514, 9.274], [9.233, 9.736, 4.216], [0.985, 5.64, 7.246], [7.733, 8.116, 8.08], [9.718, 7.085, 5.815], [8.117, 1.753, 4.825], [3.886, 3.986, 0.417]], "Ta": [[2.163, 8.248, 4.496], [8.733, 9.636, 10.275], [7.091, 3.52, 10.076], [8.455, 6.811, 0.639]]}}, "run_times": ["a learned potential's quench at 7 K/ps in LAMMPS, 4 melts to a run, 4 runs (399 to 402 atoms): 3,811 to 4,824 s each on 4 vCPUs (AMD EPYC).", "a learned potential's quench of 6 small cells in LAMMPS (81 atoms): 184 s on 4 vCPUs (AMD EPYC).", "r²SCAN relaxation, 6 runs (78 to 81 atoms): 47 to 98 s each on 16 vCPUs (Intel Xeon).", "r²SCAN single point, 6 runs (78 to 81 atoms): 8 to 25 s each on 16 vCPUs (Intel Xeon).", "HSE06 single point, 6 runs (78 to 81 atoms): 17 to 51 s each on 16 vCPUs (Intel Xeon)."]}